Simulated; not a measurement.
{"subject": "Diffusion of H along the Σ11 (113)[1-10] symmetric tilt boundary of Ir (fcc)", "series": ["Solutes and the host's own atoms diffusing along the Σ11 (113)[1-10] symmetric tilt boundary of Ir (fcc), in which the moving element changes", "Diffusion of H along grain boundaries of Ir (fcc), in which the boundary changes", "Diffusion of H along the Σ11 (113)[1-10] symmetric tilt boundary of metals, in which the host changes"], "method": "Plane-wave PAW r²SCAN, at a cutoff of 570 eV, with no spin–orbit coupling, zero-point energy, tunnelling or entropy. The periodic cell has 154 sites and one defect, 9.0 Å from its images. Its size is fixed, as are the atoms at its second boundary, 12.9 Å away. The perfect crystal's cell has 108 sites, and meshes that are about as dense. A learned potential proposed the defect's forms and the hops between them, some of several atoms at once, within about 4.5 Å of the boundary. An optimiser of ours then relaxed on r²SCAN's forces the forms that might be lowest, and the forms and saddles of the lowest routes, aiming at 0.03 eV/Å, on 4 k-points and with a Gaussian smearing of 0.25 eV. Those runs had no spin. Hops in which atoms pass from site to site in a ring round the cell were left out. Each relaxed hop was traced from end to end, in steps that move no atom by more than about 0.7 Å, so a short one may have no points but its ends and its top. No frequencies were calculated. Each energy is a single point on 28 k-points, with a search for lower electronic states, extrapolated from a smearing of 0.15 eV. There the program solves a few k-points and interpolates to the rest, and the search's trials take a coarser mesh. The other methods are such single points on r²SCAN's deciding structures, on 28 k-points, scaled to their own volume of Ir: PBEsol (480 eV, lengths × 0.9959) and RPBE (480 eV, lengths × 1.011). Lengths, charges and moments are r²SCAN's. A route is a chain of hops that carries H on without end, at least partly along the named direction, and its migration barrier is its highest point over that defect's lowest form. Each activation energy counts from the lowest state in its own cell, so where the boundary binds the mover it can have a higher one than the crystal and still carry more. An activation energy adds the cost of forming that defect from the lowest state of H in the same cell, with the host's atoms taken from or given to the perfect crystal. H was made to travel only as an interstitial.", "known_errors": "In random cases without a gap, a second search, twice as hard and on another potential, changed the easiest direction's value by 0.03 eV on average (2% of the mean value), and by over 0.1 eV in 4 of 32, and the other direction's by 0.02 eV on average (1% of the mean value), and by over 0.1 eV in 3 of 32. In tests, mostly of metals' grain boundaries, a new search in a cell of about twice the area changed the easiest direction's value by 0.15 eV on average (8% of the mean value), and by over 0.1 eV in 7 of 12, and the other direction's by 0.13 eV on average (6% of the mean value), and by over 0.1 eV in 3 of 11. One ordered boundary or interface at 0 K isn't a real one, which is more disordered and has many routes.", "lab_check": "This sort missed its lab check, of activation energies in metals. Differences between guests in one metal were off by 0.41 eV, or 148% of their measured size. Differences between metals' self-diffusion were off by 0.50 eV, or 54% of their measured size. Most guests' measurements are of the triple product, which includes segregation, and were compared with the route's top over the guest in the perfect crystal. The median of three of our higher-energy boundaries stood for a polycrystal. Each was taken in its easiest direction, though a real polycrystal needs the harder ones too.", "clean_boundary": {"method": "r²SCAN", "crystal": "fcc", "sigma": 11, "disorientation_deg": 50.48, "energy_J_m2": 0.605, "excess_volume_A": 0.13, "work_of_separation_J_m2": 5.66, "roomiest_hole_radius_A": 2.08, "roomiest_hole_radius_in_the_bulk_A": 1.92, "repeat_in_coincidence_cells": 1, "found_by": "A search of 2,755 trials on interatomic potentials, ranked by the learned PET-MAD, varied the grains' slide, the boundary's number of atoms and its repeat, at the crystal's composition. r²SCAN relaxed the lowest candidates, and this is the lowest of those that ended soundly, or the simplest that ties with it."}, "in_the_perfect_crystal": [{"defect": "H on a site", "searched": {"PET-MAD": {"starts": 5, "forms": 1}, "r²SCAN": {"forms": 1}}, "forms": [{"form": "A", "H": {"neighbours_A": {"Ir": [1.84, 1.84, 1.84]}, "next_atom_beyond_those_A": 2.98, "Voronoi_volume_A3": 12.5, "from_the_nearest_Ir_site_A": 1.27, "Bader_charge_e": -0.08}, "over_the_lowest_form_eV": {"r²SCAN": 0.0}}], "lowest_form_over_the_lowest_state_of_H_here_eV": {"r²SCAN": 0.68, "PBEsol": 0.99, "RPBE": 0.7}}, {"defect": "H as an interstitial", "searched": {"PET-MAD": {"starts": 23, "forms": 2, "paths": 8}, "r²SCAN": {"forms": 2, "paths": 1}}, "forms": [{"form": "A", "H": {"neighbours_A": {"Ir": [1.95, 1.96, 1.96, 1.98, 1.98, 1.98]}, "next_atom_beyond_those_A": 3.32, "Voronoi_volume_A3": 7.6, "Bader_charge_e": -0.02}, "over_the_lowest_form_eV": {"r²SCAN": 0.0}}, {"form": "B", "H": {"neighbours_A": {"Ir": [1.77, 1.77, 1.77, 1.77]}, "next_atom_beyond_those_A": 3.19, "Voronoi_volume_A3": 8.7, "Bader_charge_e": -0.19}, "over_the_lowest_form_eV": {"r²SCAN": 0.16}}], "lowest_form_over_the_lowest_state_of_H_here_eV": {"r²SCAN": 0.0, "PBEsol": 0.0, "RPBE": 0.0}, "main_hops": [{"hop": 1, "between_forms": ["A", "B"], "atoms_that_move_A": [["H", 1.65]], "H_at_the_top": {"neighbours_A": {"Ir": [1.69, 1.7, 1.7]}, "next_atom_beyond_those_A": 2.22, "Voronoi_volume_A3": 8.5, "Bader_charge_e": -0.14}, "top_over_its_two_ends_eV": {"r²SCAN": [0.3, 0.14]}, "top_over_the_lowest_form_eV": {"r²SCAN": 0.3}}], "lowest_route_in_any_direction": {"hops_in_a_repeat": 2, "repeat_A": 2.72, "highest_hop": 1, "migration_barrier_eV": {"r²SCAN": 0.3, "PBEsol": 0.43, "RPBE": 0.31}}}], "at_the_boundary": [{"defect": "H on a site", "searched": {"PET-MAD": {"starts": 20, "forms": 6}, "r²SCAN": {"forms": 5}}, "forms": [{"form": "A", "H": {"height_A": 0.32, "neighbours_A": {"Ir": [1.73, 1.75]}, "next_atom_beyond_those_A": 2.75, "Voronoi_volume_A3": 13.8, "from_the_nearest_Ir_site_A": 1.24, "Bader_charge_e": -0.08}, "over_the_lowest_form_eV": {"r²SCAN": 0.0}}], "lowest_form_over_the_lowest_state_of_H_here_eV": {"r²SCAN": 0.59, "PBEsol": 0.87, "RPBE": 0.61}}, {"defect": "H as an interstitial", "searched": {"PET-MAD": {"starts": 62, "forms": 15, "paths": 198}, "r²SCAN": {"forms": 6, "paths": 6, "further_tops_looked_at": 12}}, "forms": [{"form": "A", "H": {"height_A": 0.0, "neighbours_A": {"Ir": [1.76, 1.8, 1.8]}, "next_atom_beyond_those_A": 2.57, "Voronoi_volume_A3": 9.2, "Bader_charge_e": -0.08}, "over_the_lowest_form_eV": {"r²SCAN": 0.0}}, {"form": "B", "H": {"height_A": 0.38, "neighbours_A": {"Ir": [1.78, 1.78, 2.1, 2.21, 2.21]}, "next_atom_beyond_those_A": 2.62, "Voronoi_volume_A3": 8.8, "Bader_charge_e": -0.02}, "over_the_lowest_form_eV": {"r²SCAN": 0.08}}, {"form": "C", "H": {"height_A": 0.41, "neighbours_A": {"Ir": [1.78, 1.79, 2.07, 2.21, 2.21]}, "next_atom_beyond_those_A": 2.64, "Voronoi_volume_A3": 8.8, "Bader_charge_e": -0.02}, "over_the_lowest_form_eV": {"r²SCAN": 0.08}}, {"form": "D", "H": {"height_A": 1.52, "neighbours_A": {"Ir": [1.82, 1.88, 1.9, 2.05, 2.06, 2.22]}, "next_atom_beyond_those_A": 3.23, "Voronoi_volume_A3": 7.8, "Bader_charge_e": -0.06}, "over_the_lowest_form_eV": {"r²SCAN": 0.38}}, {"form": "E", "H": {"height_A": 1.34, "neighbours_A": {"Ir": [1.73, 1.78, 1.82, 1.82]}, "next_atom_beyond_those_A": 3.11, "Voronoi_volume_A3": 9.1, "Bader_charge_e": -0.17}, "over_the_lowest_form_eV": {"r²SCAN": 0.42}}], "lowest_form_over_the_lowest_state_of_H_here_eV": {"r²SCAN": 0.0, "PBEsol": 0.0, "RPBE": 0.0}, "main_hops": [{"hop": 1, "between_forms": ["A", "C"], "atoms_that_move_A": [["H", 0.94]], "H_at_the_top": {"height_A": 0.53, "neighbours_A": {"Ir": [1.79, 1.85, 2.06, 2.13, 2.19]}, "next_atom_beyond_those_A": 2.49, "Voronoi_volume_A3": 8.8, "Bader_charge_e": -0.02}, "top_over_its_two_ends_eV": {"r²SCAN": [0.09, 0.02]}, "top_over_the_lowest_form_eV": {"r²SCAN": 0.09}}, {"hop": 2, "between_forms": ["A", "C"], "atoms_that_move_A": [["H", 0.94]], "H_at_the_top": {"height_A": 0.5, "neighbours_A": {"Ir": [1.78, 1.87, 2.08, 2.12, 2.2]}, "next_atom_beyond_those_A": 2.47, "Voronoi_volume_A3": 8.8, "Bader_charge_e": -0.01}, "top_over_its_two_ends_eV": {"r²SCAN": [0.09, 0.02]}, "top_over_the_lowest_form_eV": {"r²SCAN": 0.09}}, {"hop": 3, "between_forms": ["A", "A"], "atoms_that_move_A": [["H", 1.37]], "H_at_the_top": {"height_A": 0.0, "neighbours_A": {"Ir": [1.68, 1.72, 1.72]}, "next_atom_beyond_those_A": 2.92, "Voronoi_volume_A3": 10.3, "Bader_charge_e": -0.14}, "top_over_its_two_ends_eV": {"r²SCAN": [0.11, 0.11]}, "top_over_the_lowest_form_eV": {"r²SCAN": 0.11}}, {"hop": 4, "between_forms": ["A", "D"], "atoms_that_move_A": [["H", 2.73]], "H_at_the_top": {"height_A": 0.92, "neighbours_A": {"Ir": [1.71, 1.71, 1.72]}, "next_atom_beyond_those_A": 2.6, "Voronoi_volume_A3": 8.9, "Bader_charge_e": -0.13}, "top_over_its_two_ends_eV": {"r²SCAN": [0.44, 0.07]}, "top_over_the_lowest_form_eV": {"r²SCAN": 0.44}}, {"hop": 5, "between_forms": ["A", "E"], "atoms_that_move_A": [["H", 1.67]], "H_at_the_top": {"height_A": 1.16, "neighbours_A": {"Ir": [1.7, 1.72, 1.76, 2.16]}, "next_atom_beyond_those_A": 2.83, "Voronoi_volume_A3": 9.2, "Bader_charge_e": -0.14}, "top_over_its_two_ends_eV": {"r²SCAN": [0.48, 0.05]}, "top_over_the_lowest_form_eV": {"r²SCAN": 0.48}}, {"hop": 6, "between_forms": ["E", "D"], "atoms_that_move_A": [["H", 1.64]], "H_at_the_top": {"height_A": 1.51, "neighbours_A": {"Ir": [1.68, 1.72, 1.73]}, "next_atom_beyond_those_A": 2.3, "Voronoi_volume_A3": 8.6, "Bader_charge_e": -0.11}, "top_over_its_two_ends_eV": {"r²SCAN": [0.15, 0.19]}, "top_over_the_lowest_form_eV": {"r²SCAN": 0.57}}], "lowest_route_along_[1-10]": {"hops_in_a_repeat": 3, "repeat_A": {"[1-10]": 2.72, "[33-2]": 0.0}, "highest_hop": 3, "migration_barrier_eV": {"r²SCAN": 0.11, "PBEsol": 0.23, "RPBE": 0.15}}, "lowest_route_along_[33-2]": {"hops_in_a_repeat": 3, "repeat_A": {"[1-10]": 1.36, "[33-2]": 4.51}, "highest_hop": 6, "migration_barrier_eV": {"r²SCAN": 0.57, "PBEsol": 0.63, "RPBE": 0.54}}}], "result": {"in the perfect crystal": {"carried_in_r²SCAN_by": "H as an interstitial", "activation_energy_eV": {"r²SCAN": 0.3, "PBEsol": 0.43, "RPBE": 0.31}}, "along [1-10]": {"carried_in_r²SCAN_by": "H as an interstitial", "activation_energy_eV": {"r²SCAN": 0.11, "PBEsol": 0.23, "RPBE": 0.15}}, "along [33-2]": {"carried_in_r²SCAN_by": "H as an interstitial", "activation_energy_eV": {"r²SCAN": 0.57, "PBEsol": 0.63, "RPBE": 0.54}}, "segregation_energy_eV_negative_if_bound": {"r²SCAN": -0.43, "PBEsol": -0.38, "RPBE": -0.39}, "easiest_top_over_the_lowest_state_in_the_perfect_crystal_eV": {"r²SCAN": -0.32, "PBEsol": -0.14, "RPBE": -0.24}, "easiest_direction_less_the_perfect_crystal_eV": {"r²SCAN": -0.19, "PBEsol": -0.19, "RPBE": -0.16}, "agreement": "The methods agree on the sign. In r²SCAN, PBEsol and RPBE the activation energy is lower along the boundary. They span 0.03 eV, or 16% of the largest.", "with_the_segregation_energy_counted": {"about": "That difference plus the segregation energy is the change in the activation energy of the flux of H, while it's dilute and in equilibrium with the perfect crystal. A strongly bound one soon fills its sites, and then gains less.", "easiest_direction_less_the_perfect_crystal_eV": {"r²SCAN": -0.62, "PBEsol": -0.57, "RPBE": -0.55}, "agreement": "The methods agree on the sign. In r²SCAN, PBEsol and RPBE that flux has a lower activation energy along the boundary. They span 0.07 eV, or 11% of the largest."}, "log10_rates": {"about": "The common logarithm of (kT/h) exp(−E/kT), per second, with that activation energy as E. The prefactor is assumed, and entropies and correlation are left out, so it may be off by a few powers of ten.", "at_100_C": {"easiest direction": {"r²SCAN": 11.4, "PBEsol": 9.8, "RPBE": 10.9, "spread": 1.6}, "perfect crystal": {"r²SCAN": 8.8, "PBEsol": 7.1, "RPBE": 8.7, "spread": 1.7}}, "at_400_C": {"easiest direction": {"r²SCAN": 12.3, "PBEsol": 11.4, "RPBE": 12.0, "spread": 0.9}, "perfect crystal": {"r²SCAN": 10.9, "PBEsol": 9.9, "RPBE": 10.8, "spread": 1.0}}}}, "structures": {"of": "H as an interstitial, at the boundary, relaxed in r²SCAN", "cell_A": [[9.5158, -4.5086, 0.0], [0.0, 9.0173, 0.0], [0.0, 0.0, 25.7641]], "boundary_at_z_A": 12.88, "symbols": "Ir Ir Ir Ir Ir Ir Ir Ir Ir Ir Ir Ir Ir Ir Ir Ir Ir Ir Ir Ir Ir Ir Ir Ir Ir Ir Ir Ir Ir Ir Ir Ir Ir Ir Ir Ir Ir Ir Ir Ir Ir Ir Ir Ir Ir Ir Ir Ir Ir Ir Ir Ir Ir Ir Ir Ir Ir Ir Ir Ir Ir Ir Ir Ir Ir Ir Ir Ir Ir Ir Ir Ir Ir Ir Ir Ir Ir Ir Ir Ir Ir Ir Ir Ir Ir Ir Ir Ir Ir Ir Ir Ir Ir Ir Ir Ir Ir Ir Ir Ir Ir Ir Ir Ir Ir Ir Ir Ir Ir Ir Ir Ir Ir Ir Ir Ir Ir Ir Ir Ir Ir Ir Ir Ir Ir Ir Ir Ir Ir Ir Ir Ir Ir Ir Ir Ir Ir Ir Ir Ir Ir Ir Ir Ir Ir Ir Ir Ir Ir Ir Ir Ir Ir Ir H", "lowest_form_A": [[0.68, 2.23, 0.0], [2.04, 0.2, 1.29], [2.04, 0.2, 24.47], [2.04, 6.74, 0.0], [3.4, 4.71, 1.29], [3.4, 4.71, 24.47], [3.4, 2.23, 0.0], [4.76, 0.2, 1.29], [4.76, 0.2, 24.47], [4.76, 6.74, 0.0], [6.12, 4.71, 1.29], [6.12, 4.71, 24.47], [6.12, 2.23, 0.0], [7.48, 0.2, 1.29], [7.48, 0.2, 24.47], [7.48, 6.74, 0.0], [8.84, 4.71, 1.29], [8.84, 4.71, 24.47], [8.84, 2.23, 0.0], [10.2, 0.2, 1.29], [10.2, 0.2, 24.47], [2.04, 2.67, 2.34], [0.68, 0.62, 3.56], [3.4, 3.07, 4.69], [2.04, 1.03, 5.86], [2.04, 3.49, 7.01], [0.68, 1.44, 8.18], [3.4, 3.89, 9.32], [2.04, 1.85, 10.52], [2.04, 4.32, 11.58], [3.41, 2.29, 12.88], [2.05, 4.32, 14.18], [2.05, 1.85, 15.25], [3.4, 3.89, 16.44], [0.68, 1.44, 17.58], [2.04, 3.48, 18.75], [2.04, 1.03, 19.9], [3.4, 3.07, 21.07], [0.68, 0.62, 22.21], [2.04, 2.67, 23.42], [3.4, 7.18, 2.34], [2.04, 5.13, 3.56], [4.76, 7.58, 4.69], [3.4, 5.54, 5.86], [3.4, 8.0, 7.01], [2.04, 5.95, 8.18], [4.76, 8.4, 9.32], [3.4, 6.35, 10.53], [3.41, 8.81, 11.58], [4.76, 6.79, 12.88], [3.41, 8.81, 14.18], [3.4, 6.35, 15.23], [4.76, 8.4, 16.45], [2.04, 5.95, 17.58], [3.4, 7.99, 18.75], [3.4, 5.54, 19.9], [4.76, 7.58, 21.07], [2.04, 5.13, 22.21], [3.4, 7.18, 23.42], [4.76, 2.67, 2.34], [3.4, 0.62, 3.56], [6.12, 3.07, 4.69], [4.76, 1.03, 5.86], [4.76, 3.49, 7.01], [3.4, 1.44, 8.18], [6.12, 3.89, 9.32], [4.76, 1.84, 10.54], [4.76, 4.31, 11.59], [6.12, 2.28, 12.88], [4.76, 4.31, 14.18], [4.76, 1.84, 15.23], [6.12, 3.89, 16.44], [3.4, 1.44, 17.58], [4.76, 3.49, 18.75], [4.76, 1.03, 19.9], [6.12, 3.07, 21.07], [3.4, 0.62, 22.21], [4.76, 2.67, 23.42], [6.12, 7.18, 2.34], [4.76, 5.13, 3.55], [7.48, 7.58, 4.69], [6.12, 5.54, 5.86], [6.12, 8.0, 7.01], [4.76, 5.95, 8.18], [7.48, 8.4, 9.32], [6.12, 6.35, 10.54], [6.12, 8.82, 11.59], [7.48, 6.79, 12.88], [6.12, 8.82, 14.17], [6.12, 6.35, 15.22], [7.48, 8.4, 16.44], [4.76, 5.95, 17.58], [6.12, 8.0, 18.75], [6.12, 5.54, 19.9], [7.48, 7.58, 21.07], [4.76, 5.13, 22.21], [6.12, 7.18, 23.42], [7.48, 2.67, 2.34], [6.12, 0.62, 3.55], [8.84, 3.07, 4.69], [7.48, 1.03, 5.86], [7.47, 3.49, 7.01], [6.12, 1.44, 8.18], [8.83, 3.89, 9.31], [7.47, 1.85, 10.54], [7.48, 4.31, 11.59], [8.84, 2.28, 12.88], [7.48, 4.31, 14.18], [7.48, 1.85, 15.23], [8.83, 3.89, 16.45], [6.12, 1.44, 17.58], [7.48, 3.48, 18.76], [7.48, 1.03, 19.9], [8.84, 3.07, 21.07], [6.12, 0.62, 22.21], [7.48, 2.67, 23.42], [8.84, 7.18, 2.34], [7.48, 5.13, 3.56], [10.2, 7.58, 4.69], [8.84, 5.54, 5.86], [8.84, 8.0, 7.01], [7.48, 5.95, 8.18], [10.2, 8.4, 9.32], [8.83, 6.36, 10.52], [8.83, 8.83, 11.58], [10.19, 6.87, 12.88], [8.83, 8.82, 14.18], [8.83, 6.35, 15.24], [10.2, 8.4, 16.44], [7.48, 5.95, 17.58], [8.84, 7.99, 18.75], [8.84, 5.54, 19.9], [10.2, 7.58, 21.07], [7.48, 5.13, 22.21], [8.84, 7.18, 23.42], [10.2, 2.67, 2.34], [8.84, 0.62, 3.56], [11.56, 3.07, 4.69], [10.2, 1.03, 5.86], [10.19, 3.48, 7.01], [8.84, 1.44, 8.18], [11.56, 3.89, 9.31], [10.19, 1.83, 10.52], [10.19, 4.26, 11.56], [11.56, 2.27, 12.88], [10.19, 4.26, 14.21], [10.2, 1.83, 15.24], [11.56, 3.89, 16.45], [8.84, 1.44, 17.58], [10.2, 3.48, 18.75], [10.2, 1.03, 19.9], [11.56, 3.07, 21.07], [8.84, 0.62, 22.21], [10.2, 2.67, 23.42], [1.37, 0.74, 12.88]], "top_of_the_easiest_route_A": [[0.68, 2.23, 0.0], [2.04, 0.2, 1.29], [2.04, 0.2, 24.47], [2.04, 6.74, 0.0], [3.4, 4.71, 1.29], [3.4, 4.71, 24.47], [3.4, 2.23, 0.0], [4.76, 0.2, 1.29], [4.76, 0.2, 24.47], [4.76, 6.74, 0.0], [6.12, 4.71, 1.29], [6.12, 4.71, 24.47], [6.12, 2.23, 0.0], [7.48, 0.2, 1.29], [7.48, 0.2, 24.47], [7.48, 6.74, 0.0], [8.84, 4.71, 1.29], [8.84, 4.71, 24.47], [8.84, 2.23, 0.0], [10.2, 0.2, 1.29], [10.2, 0.2, 24.47], [2.04, 2.67, 2.34], [0.68, 0.62, 3.56], [3.4, 3.07, 4.69], [2.04, 1.03, 5.86], [2.04, 3.48, 7.01], [0.68, 1.44, 8.18], [3.4, 3.9, 9.32], [2.04, 1.85, 10.52], [2.05, 4.33, 11.58], [3.4, 2.29, 12.88], [2.06, 4.32, 14.19], [2.04, 1.85, 15.24], [3.4, 3.9, 16.44], [0.68, 1.44, 17.58], [2.04, 3.48, 18.75], [2.04, 1.03, 19.9], [3.4, 3.07, 21.07], [0.68, 0.62, 22.21], [2.04, 2.67, 23.42], [3.4, 7.18, 2.34], [2.04, 5.13, 3.56], [4.76, 7.58, 4.69], [3.4, 5.54, 5.86], [3.4, 7.99, 7.01], [2.04, 5.95, 8.18], [4.76, 8.41, 9.32], [3.4, 6.36, 10.53], [3.4, 8.82, 11.59], [4.77, 6.79, 12.88], [3.4, 8.82, 14.18], [3.41, 6.36, 15.23], [4.76, 8.41, 16.45], [2.04, 5.95, 17.59], [3.4, 7.99, 18.76], [3.4, 5.54, 19.9], [4.76, 7.58, 21.08], [2.04, 5.13, 22.21], [3.4, 7.18, 23.42], [4.76, 2.67, 2.34], [3.4, 0.62, 3.56], [6.12, 3.07, 4.69], [4.76, 1.03, 5.86], [4.76, 3.49, 7.01], [3.4, 1.44, 8.18], [6.12, 3.9, 9.32], [4.75, 1.85, 10.54], [4.76, 4.32, 11.59], [6.11, 2.28, 12.88], [4.76, 4.31, 14.18], [4.76, 1.84, 15.22], [6.12, 3.9, 16.44], [3.4, 1.44, 17.58], [4.76, 3.49, 18.75], [4.76, 1.03, 19.9], [6.12, 3.07, 21.08], [3.4, 0.62, 22.21], [4.76, 2.67, 23.42], [6.12, 7.18, 2.34], [4.76, 5.13, 3.55], [7.48, 7.58, 4.69], [6.12, 5.54, 5.86], [6.12, 8.0, 7.01], [4.76, 5.95, 8.18], [7.47, 8.4, 9.32], [6.12, 6.36, 10.54], [6.11, 8.83, 11.59], [7.48, 6.8, 12.88], [6.12, 8.82, 14.18], [6.12, 6.35, 15.22], [7.47, 8.4, 16.44], [4.76, 5.95, 17.58], [6.12, 8.0, 18.75], [6.12, 5.54, 19.9], [7.48, 7.58, 21.07], [4.76, 5.13, 22.21], [6.12, 7.18, 23.42], [7.48, 2.67, 2.34], [6.12, 0.62, 3.55], [8.83, 3.07, 4.69], [7.48, 1.03, 5.86], [7.47, 3.49, 7.01], [6.12, 1.44, 8.18], [8.83, 3.89, 9.3], [7.47, 1.85, 10.53], [7.48, 4.31, 11.59], [8.83, 2.27, 12.88], [7.48, 4.31, 14.18], [7.47, 1.85, 15.23], [8.83, 3.89, 16.46], [6.12, 1.44, 17.58], [7.47, 3.48, 18.76], [7.48, 1.03, 19.9], [8.84, 3.07, 21.07], [6.12, 0.62, 22.21], [7.48, 2.67, 23.42], [8.84, 7.18, 2.34], [7.48, 5.13, 3.56], [10.19, 7.58, 4.69], [8.84, 5.54, 5.86], [8.83, 7.99, 7.01], [7.48, 5.95, 8.18], [10.2, 8.4, 9.32], [8.83, 6.36, 10.52], [8.82, 8.84, 11.58], [10.2, 6.97, 12.88], [8.82, 8.84, 14.19], [8.83, 6.36, 15.24], [10.2, 8.4, 16.45], [7.48, 5.95, 17.58], [8.84, 7.99, 18.75], [8.84, 5.54, 19.9], [10.2, 7.58, 21.07], [7.48, 5.13, 22.21], [8.84, 7.18, 23.42], [10.2, 2.67, 2.34], [8.83, 0.62, 3.56], [11.56, 3.07, 4.69], [10.2, 1.03, 5.86], [10.19, 3.48, 7.01], [8.84, 1.44, 8.18], [11.57, 3.89, 9.3], [10.19, 1.82, 10.51], [10.2, 4.23, 11.53], [11.56, 2.27, 12.88], [10.2, 4.22, 14.24], [10.2, 1.82, 15.26], [11.57, 3.89, 16.46], [8.83, 1.44, 17.59], [10.2, 3.48, 18.76], [10.2, 1.03, 19.9], [11.56, 3.07, 21.08], [8.84, 0.62, 22.21], [10.2, 2.67, 23.42], [0.68, 0.78, 12.88]]}, "run_times": ["search for forms and paths on the learned potential PET-MAD, 15 runs (108 to 155 atoms): 1 to 276 s each on 8 vCPUs (AMD EPYC, AMD EPYC 9755, Intel Xeon).", "search for forms and paths on the learned potential PET-MAD, 2 runs (154 to 155 atoms): 15 to 2,378 s each on 16 vCPUs (AMD EPYC, Intel Xeon 6975P-C).", "r²SCAN relaxations of forms, paths and saddles in the DFT code, 19 runs (154 to 155 atoms): 153 to 1,748 s each on 16 vCPUs (AMD EPYC, Intel Xeon).", "force constants on the learned potential PET-MAD, from which DFT's optimiser starts (154 atoms): 64 s on 8 vCPUs (AMD EPYC 9755).", "r²SCAN relaxations of forms, paths and saddles in the DFT code (154 atoms): 13 s on one H100.", "r²SCAN single point, with a search for lower electronic states, in the DFT code, 12 runs (154 to 155 atoms): 69 to 90 s each on one H100.", "PBEsol stresses of the perfect crystal, for its lattice, in the DFT code (1 atoms): 5 s on 16 vCPUs (AMD EPYC).", "PBEsol single point, with a search for lower electronic states, in the DFT code, 8 runs (108 to 155 atoms): 21 to 37 s each on one H100.", "RPBE stresses of the perfect crystal, for its lattice, in the DFT code (1 atoms): 5 s on 16 vCPUs (AMD EPYC).", "RPBE single point, with a search for lower electronic states, in the DFT code, 7 runs (108 to 155 atoms): 25 to 37 s each on one H100.", "r²SCAN single point, with a search for lower electronic states, in the DFT code, 2 runs (108 to 154 atoms): 49 to 67 s each on one H200.", "r²SCAN relaxations of forms, paths and saddles in the DFT code, 4 runs (108 to 109 atoms): 270 to 556 s each on 8 vCPUs (AMD EPYC, Intel Xeon).", "r²SCAN single point, with a search for lower electronic states, in the DFT code, 4 runs (108 to 109 atoms): 322 to 1,047 s each on 16 vCPUs (AMD EPYC, Intel Xeon).", "PBEsol single point, with a search for lower electronic states, in the DFT code (109 atoms): 153 s on 16 vCPUs (Intel Xeon 6975P-C).", "RPBE single point, with a search for lower electronic states, in the DFT code, 2 runs (109 atoms): 150 to 152 s each on 16 vCPUs (Intel Xeon 6975P-C).", "PBEsol single point, with a search for lower electronic states, in the DFT code (108 atoms): 20 s on one H200.", "RPBE single point, with a search for lower electronic states, in the DFT code (108 atoms): 27 s on one H200."]}